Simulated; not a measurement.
{"series": "Wet etching by OH⁻, with 3 further water molecules: SiH–SiH₃, with SiH₃ or GeH₃ on the centre", "what_changes": "the number of GeH₃ groups on the centre", "about": "These values are gathered from the members' own records, and the series may have further members that aren't given here. A pair of members is compared in the methods that have both. The methods disagree on it if two put it in opposite orders, each by more than any stated margin, and it's otherwise too close to tell if one is within that margin. Signs are counted likewise. A percentage is null where the mean size is within the margin. Agreement between methods doesn't show that they're right.", "quantities": [{"quantity": "the free-energy barrier at 25 °C, in kJ/mol, as the largest rise from the separate reactants, their complex or an intermediate", "methods_and_checks": ["Each cluster is a free molecule, whose name gives the bond that breaks after a dash, or as atoms 1 and 2 of its SMILES, and one step's rate isn't a film's etch rate. The functionals' values are def2-TZVPD single points by PySCF 2.15.1, in SMD water unless another continuum is named, on B3LYP-D4's structures, which a learned potential proposed, and with B3LYP-D4's vibrations. Any CCSD(T) is Psi4 1.11's DLPNO, with MP2's correction to the basis limit and ωB97M-V's solvation. The separate reactants are the cluster alone, and the etchant with its waters, each at 1 mol/L but for water, which is pure. Every method's barrier is along the path whose top is the lowest found by ωB97M-V, though it may start from a minimum beside that path, and every method's highest free energy is on that same path, which needn't be the lowest by the other methods. These calculations missed their check against measurements. ωB97M-V's barriers are 13 kJ/mol (17%) off on average for molecules in water, and order 49 of 53 clearly different pairs rightly, but its differences are about as far off as the measured ones are large. Against films' etch rates it's 27 kJ/mol (30%) off for Si, Ge and their compounds, and 44 (54%) too low for metals' oxides. It orders only 24 of 35 clear pairs of films rightly, and wrongly makes nitride faster than silica in dilute HF, and Ge slower than Si in H₂O₂.", "Water's own path also runs in such a bath, so a barrier above water's doesn't mean that this etchant slows the step."], "members": [{"member": "SiH(SiH₃)₂–SiH₃", "note": "Associative.", "ωB97M-V": 56.9, "PBE0-D3(BJ)": 61.0, "r²SCAN-D4": 58.8, "LC-ωPBE-D3(BJ)": 75.2, "CCSD(T)": 63.8, "ωB97M-V in C-PCM": 48.9}, {"member": "SiH(GeH₃)(SiH₃)–SiH₃", "note": "Associative.", "ωB97M-V": 61.0, "PBE0-D3(BJ)": 67.1, "r²SCAN-D4": 66.6, "LC-ωPBE-D3(BJ)": 81.0, "ωB97M-V in C-PCM": 51.0}, {"member": "SiH(GeH₃)₂–SiH₃", "note": "Associative.", "ωB97M-V": 62.5, "PBE0-D3(BJ)": 68.6, "r²SCAN-D4": 67.6, "LC-ωPBE-D3(BJ)": 82.6, "ωB97M-V in C-PCM": 50.8}], "agreement": {"margin": 4.0, "all methods": {"on_each_member's_sign": {"agree": 3, "disagree": 0}, "on_each_pair's_order": {"agree": 0, "disagree": 0, "too_close_to_tell": 3}}, "PBE0-D3(BJ) against ωB97M-V": {"on_each_member's_sign": {"agree": 3, "disagree": 0}, "on_each_pair's_order": {"agree": 2, "disagree": 0, "too_close_to_tell": 1}, "mean_difference": 5.43, "mean_absolute_difference_as_percent_of_the_mean_size": 9.0, "mean_absolute_difference_in_changes_between_members_as_percent_of_their_mean_size": null}, "r²SCAN-D4 against ωB97M-V": {"on_each_member's_sign": {"agree": 3, "disagree": 0}, "on_each_pair's_order": {"agree": 2, "disagree": 0, "too_close_to_tell": 1}, "mean_difference": 4.2, "mean_absolute_difference_as_percent_of_the_mean_size": 7.0, "mean_absolute_difference_in_changes_between_members_as_percent_of_their_mean_size": null}, "LC-ωPBE-D3(BJ) against ωB97M-V": {"on_each_member's_sign": {"agree": 3, "disagree": 0}, "on_each_pair's_order": {"agree": 2, "disagree": 0, "too_close_to_tell": 1}, "mean_difference": 19.5, "mean_absolute_difference_as_percent_of_the_mean_size": 32.4, "mean_absolute_difference_in_changes_between_members_as_percent_of_their_mean_size": null}, "ωB97M-V in C-PCM against ωB97M-V": {"on_each_member's_sign": {"agree": 3, "disagree": 0}, "on_each_pair's_order": {"agree": 0, "disagree": 0, "too_close_to_tell": 3}, "mean_difference": -9.9, "mean_absolute_difference_as_percent_of_the_mean_size": 16.5, "mean_absolute_difference_in_changes_between_members_as_percent_of_their_mean_size": null}}}, {"quantity": "the path's highest free energy above the separate reactants at 25 °C, in kJ/mol", "methods_and_checks": ["Each cluster is a free molecule, whose name gives the bond that breaks after a dash, or as atoms 1 and 2 of its SMILES, and one step's rate isn't a film's etch rate. The functionals' values are def2-TZVPD single points by PySCF 2.15.1, in SMD water unless another continuum is named, on B3LYP-D4's structures, which a learned potential proposed, and with B3LYP-D4's vibrations. Any CCSD(T) is Psi4 1.11's DLPNO, with MP2's correction to the basis limit and ωB97M-V's solvation. The separate reactants are the cluster alone, and the etchant with its waters, each at 1 mol/L but for water, which is pure. Every method's barrier is along the path whose top is the lowest found by ωB97M-V, though it may start from a minimum beside that path, and every method's highest free energy is on that same path, which needn't be the lowest by the other methods. These calculations missed their check against measurements. ωB97M-V's barriers are 13 kJ/mol (17%) off on average for molecules in water, and order 49 of 53 clearly different pairs rightly, but its differences are about as far off as the measured ones are large. Against films' etch rates it's 27 kJ/mol (30%) off for Si, Ge and their compounds, and 44 (54%) too low for metals' oxides. It orders only 24 of 35 clear pairs of films rightly, and wrongly makes nitride faster than silica in dilute HF, and Ge slower than Si in H₂O₂.", "Water's own path also runs in such a bath, so a barrier above water's doesn't mean that this etchant slows the step."], "members": [{"member": "SiH(SiH₃)₂–SiH₃", "ωB97M-V": 56.9, "PBE0-D3(BJ)": 61.0, "r²SCAN-D4": 58.8, "LC-ωPBE-D3(BJ)": 75.2, "CCSD(T)": 63.8, "ωB97M-V in C-PCM": 48.9}, {"member": "SiH(GeH₃)(SiH₃)–SiH₃", "ωB97M-V": 61.0, "PBE0-D3(BJ)": 67.1, "r²SCAN-D4": 66.6, "LC-ωPBE-D3(BJ)": 81.0, "ωB97M-V in C-PCM": 51.0}, {"member": "SiH(GeH₃)₂–SiH₃", "ωB97M-V": 62.5, "PBE0-D3(BJ)": 68.6, "r²SCAN-D4": 67.6, "LC-ωPBE-D3(BJ)": 82.6, "ωB97M-V in C-PCM": 50.8}], "agreement": {"margin": 4.0, "all methods": {"on_each_member's_sign": {"agree": 3, "disagree": 0}, "on_each_pair's_order": {"agree": 0, "disagree": 0, "too_close_to_tell": 3}}, "PBE0-D3(BJ) against ωB97M-V": {"on_each_member's_sign": {"agree": 3, "disagree": 0}, "on_each_pair's_order": {"agree": 2, "disagree": 0, "too_close_to_tell": 1}, "mean_difference": 5.43, "mean_absolute_difference_as_percent_of_the_mean_size": 9.0, "mean_absolute_difference_in_changes_between_members_as_percent_of_their_mean_size": null}, "r²SCAN-D4 against ωB97M-V": {"on_each_member's_sign": {"agree": 3, "disagree": 0}, "on_each_pair's_order": {"agree": 2, "disagree": 0, "too_close_to_tell": 1}, "mean_difference": 4.2, "mean_absolute_difference_as_percent_of_the_mean_size": 7.0, "mean_absolute_difference_in_changes_between_members_as_percent_of_their_mean_size": null}, "LC-ωPBE-D3(BJ) against ωB97M-V": {"on_each_member's_sign": {"agree": 3, "disagree": 0}, "on_each_pair's_order": {"agree": 2, "disagree": 0, "too_close_to_tell": 1}, "mean_difference": 19.5, "mean_absolute_difference_as_percent_of_the_mean_size": 32.4, "mean_absolute_difference_in_changes_between_members_as_percent_of_their_mean_size": null}, "ωB97M-V in C-PCM against ωB97M-V": {"on_each_member's_sign": {"agree": 3, "disagree": 0}, "on_each_pair's_order": {"agree": 0, "disagree": 0, "too_close_to_tell": 3}, "mean_difference": -9.9, "mean_absolute_difference_as_percent_of_the_mean_size": 16.5, "mean_absolute_difference_in_changes_between_members_as_percent_of_their_mean_size": null}}}]}